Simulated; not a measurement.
{"material": "P6₃/mmc Ti₃AlC₂(0001) on P-3m1 Tm₂O₂S(0001)", "family": "metals on semiconductors and insulators", "design": {"substrate": "Tm2O2S", "film": "Ti3AlC2", "fit": 1}, "method": "One abrupt interface between two stoichiometric slabs in vacuum, at 0 K, with the film strained to the substrate. Indices are on the axes of each space group's standard setting. Each crystal was relaxed beforehand in r²SCAN+rVV10 in VASP. The learned potential PET-MAD ranked its faces and endings, and with D3 chose the arrangement, and but for magnetic metals and some other magnets set the film's thinning and inner displacements and each slab's far face, which DFT holds as they are. r²SCAN+rVV10 in our DFT code (PAW, 480 eV, dipole correction) relaxed up to 6 Å on each side of the interface, and the same atoms of each slab alone, for up to three pairs of endings. The values are those of the pair with the highest work of separation less the cost of its two cuts, which is the potential's less what the bare slabs gain in DFT. Band edges are those of the unstrained bulk crystals in HSE06, plus any spin–orbit shift from r²SCAN in VASP, lined up by the atoms' potentials in each slab's middle, and followed to the interface along any field there.", "check_against_measurements": {"summary": "The barriers were compared with published measurements on 249 pairs, whatever face was measured and with a pair's two barriers related by its measured gap, and were 0.45 eV off for electrons and 0.53 for holes (root mean square), with the largest misses on wide gaps. Their differences between two substrates under one metal beat predicting none, though for electrons only narrowly without the gaps of over 5 eV, but those between two metals on one substrate didn't: they were 0.44 eV off against 0.38, though 70% of those measured at 0.2 eV or more had the right sign. The works were compared with those of 62 pairs, mostly from liquid drops on ceramics or glass and then raised by 28% (the median by which the solid metals' calculated surface energies exceed their liquids' measured surface tensions), and were 0.76 J/m² too high on average, most of all on nitrides, SiC and diamond, and their differences were worse than predicting none (1.04 against 0.54 J/m²). The dipole is unchecked. Where two metals' barriers were calculated to differ by 0.65 eV or more, the measured difference was typically a third of that, so a ranking of metals is the calculation's, and may not hold in real contacts. The 25 electron barriers that were calculated at 0.6 eV or less, with 1.5 eV or more for holes, were 0.5 eV too low on average. About a fifth of the library was added after this comparison: most of its magnets, ordered alloys and semimetals, every crystal of over 24 atoms, and those with Pr, Nd or a noble gas. Eleven electron barriers with those metals, seven of them Cr's, were then 0.77 eV off, or 0.43 without Cr on BN, which was 2.2 eV too low. Three more were stopped unfinished.", "properties": {"electron barrier": {"bar": "missed, with an error in a change of substrate of 0.63 eV, against a bar of 0.40 and 1.31 for predicting no change", "least_change_taken_as_resolved": "0.65 eV"}, "hole barrier": {"bar": "missed, with an error in a change of substrate of 0.80 eV, against a bar of 0.40 and 1.71 for predicting no change", "least_change_taken_as_resolved": "0.8 eV"}}, "failed": {"a barrier's change between two metals on one substrate": "an error of 0.44 eV, against a bar of 0.40 and 0.38 for predicting no change", "work of separation": "an error in a change of 1.04 J/m², against a bar of 0.45 and 0.54 for predicting no change"}}, "known_limit": "Against measurements of liquid metals on crystals with a gap, this method's works of separation did worse than predicting no change. They are those of ideal, clean faces, and can be many times the measured ones, above all on diamond, SiC and nitrides. Where our DFT code holds a lanthanide's 4f shell in the core, it uses pslibrary's PAW files with an added f projector. That projector was set by agreement with VASP, so a repeat in VASP isn't wholly independent.", "warnings": ["The 4f electrons of Tm are held in the core, as for a trivalent atom, by pslibrary's PAW files with an added f projector that was set by agreement with VASP.", "Nothing tests how far the two crystals would react in time, or whether this interface could be grown. Other faces, endings or oxygen contents can give very different values."], "caution": "Some of these results are doubtful; see the notes after them.", "substrate": {"formula": "Tm2O2S", "space_group": "P-3m1", "lattice_lengths_A": [3.705, 3.705, 6.474], "face": "(0001)", "cells_in_the_ending": 1, "outer_planes_before_relaxing": "O, Tm at 0.6 Å, S at 2.4 Å", "on_the_relaxed_bare_face": "each element's outermost atom lies at a depth of 0.0 Å for O, 0.6 Å for Tm and 2.4 Å for S", "hse06_gap_eV": 4.13, "r2scan_rvv10_gap_without_spin_orbit_coupling_eV": 3.45, "spin_orbit_coupling_included": true, "bare_ionisation_energy_eV": 5.89, "bare_electron_affinity_eV": 1.76}, "film": {"formula": "Ti3AlC2", "space_group": "P6_3/mmc", "lattice_lengths_A": [3.067, 3.067, 18.604], "face": "(0001)", "cells_in_the_ending": 1, "outer_planes_before_relaxing": "Ti, C at 1.1 Å, Ti at 2.4 Å", "on_the_relaxed_bare_face": "each element's outermost atom lies at a depth of 0.0 Å for Ti, 0.9 Å for C and 6.8 Å for Al", "note": "The lattice lengths are the unstrained crystal's, and the bare levels the strained film's.", "bare_work_function_eV": 4.52}, "fit": "4 cells of Ti₃AlC₂(0001) on 3 of Tm₂O₂S(0001), with [2-1-10] along [1-100], in 35.7 Å² and 93 atoms; the film is strained by +4.6% and +4.6% in the plane and −2.5% along its normal", "values": {"electron_barrier_eV": 0.43, "hole_barrier_eV": 3.7, "work_of_separation_J_per_m2": 1.55, "shortest_distance_across_A": 2.09, "interface_dipole_eV": 2.33}, "standard_errors": {"electron_barrier_eV": 0.2, "hole_barrier_eV": 0.2, "interface_dipole_eV": 0.2}, "definitions": {"electron_barrier_eV": "The substrate's conduction edge less the Fermi level.", "hole_barrier_eV": "The Fermi level less the substrate's valence edge.", "work_of_separation_J_per_m2": "The energy to part the interface into two relaxed slabs, with the film still strained.", "shortest_distance_across_A": "The shortest distance between an atom of the substrate and one of the film.", "interface_dipole_eV": "How far joining raises the film's levels against the substrate's, from where a common vacuum level puts them.", "standard_errors": "Rough allowances for tied endings, a field in a slab, charge in r²SCAN's bands or a semimetal's gap on the k-mesh. They aren't statistical, and leave out the method's own error."}, "search": ["the learned potential PET-MAD, with D3's dispersion, relaxed 32 placings of 2 pairs of endings, and has a work of separation of 1.93 J/m² for this one", "Tm₂O₂S ends, before relaxing and in one cell of its face, in O, Tm at 0.6 Å, S at 2.4 Å", "Ti₃AlC₂ ends, before relaxing and in one cell of its face, in Ti, C at 1.1 Å, Ti at 2.4 Å", "the potential has no spin, and was given Y in place of Tm"], "other_endings": ["in the same DFT with Ti₃AlC₂ ending in Al, Ti at 2.3 Å, which ranks 0.19 J/m² behind: electron barrier 0.94 eV, hole barrier 3.19 eV, dipole +1.71 eV and work of separation 1.40 J/m², with a bare work function of 4.42 eV for Ti₃AlC₂ and Al–O nearest across (its joined cell's furthest atom, of Al, moved 0.57 Å; less sure, for a field in a slab)"], "bonding": "shortest distance across 2.09 Å (Ti–O, the film's atom first); contacts within 1.17 times their covalent radii and 0.7 Å of both atoms' shortest: Ti–O 11.2 per nm² at 2.09–2.56 Å, Ti–Tm 8.4 per nm² at 2.92–2.93 Å", "structure": {"cell_A": [[0.0, 6.418, 0.0], [-5.558, -3.209, 0.0], [0.0, 0.0, 50.4]], "symbols": "O Tm S Tm O O Tm S Tm O O Tm S Tm O O Tm S Tm O O Tm S Tm O O Tm S Tm O O Tm S Tm O O Tm S Tm O O Tm S Tm O Al Ti C Ti C Ti Al Ti C Ti C Ti Al Ti C Ti C Ti Al Ti C Ti C Ti Al Ti C Ti C Ti Al Ti C Ti C Ti Al Ti C Ti C Ti Al Ti C Ti C Ti", "substrate_atoms": 45, "positions_from_the_learned_potential_A": [[-3.71, 2.14, 7.17], [-1.85, 1.07, 7.79], [-3.71, 0.0, 9.69], [-3.71, 2.14, 11.58], [-1.85, 1.07, 12.2], [-3.71, 2.14, 13.87], [-1.85, 1.07, 14.44], [-3.71, 0.0, 16.27], [-3.71, 2.14, 18.11], [-1.85, 1.07, 18.67], [-3.7, 2.14, 20.46], [-1.85, 1.07, 20.97], [-3.73, -0.01, 22.92], [-3.68, 2.12, 24.68], [-1.85, 1.06, 25.36], [-0.0, 2.14, 7.17], [-3.71, -2.14, 7.79], [-0.0, 0.0, 9.69], [-0.0, 2.14, 11.58], [-3.71, -2.14, 12.2], [0.0, 2.14, 13.87], [-3.71, -2.14, 14.44], [0.0, 0.0, 16.27], [0.0, 2.14, 18.11], [-3.71, -2.14, 18.67], [-0.0, 2.14, 20.46], [-3.71, -2.14, 20.96], [-5.54, 3.2, 22.92], [-0.03, 2.12, 24.68], [-3.71, -2.14, 25.67], [-1.85, -1.07, 7.17], [-0.0, 4.28, 7.79], [-1.85, 3.21, 9.69], [-1.86, -1.07, 11.58], [0.0, 4.28, 12.2], [-1.85, 5.35, 13.87], [0.0, 4.28, 14.44], [-1.85, 3.21, 16.27], [-1.85, 5.35, 18.11], [0.0, 4.28, 18.67], [-1.85, -1.07, 20.46], [-0.0, 4.28, 20.96], [-1.85, 3.23, 22.92], [-1.85, -1.05, 24.68], [-5.56, 1.07, 25.75], [-2.77, -0.54, 43.23], [-1.85, 1.07, 41.04], [-0.93, 5.88, 40.01], [-2.78, -0.54, 38.74], [-1.85, 1.07, 37.49], [-0.93, 5.88, 36.46], [-2.78, -0.54, 34.21], [-0.93, 5.88, 31.97], [-1.85, 1.07, 30.96], [-2.78, -0.53, 29.69], [-0.95, 5.87, 28.4], [-1.85, 1.07, 27.4], [-2.77, 2.67, 43.23], [-1.85, 4.27, 41.04], [-0.93, 2.67, 40.01], [-2.78, 2.67, 38.74], [-1.85, 4.28, 37.49], [-0.93, 2.67, 36.46], [-2.78, 2.67, 34.21], [-0.93, 2.67, 31.97], [-1.85, 4.28, 30.96], [-2.78, 2.67, 29.69], [-0.9, 2.66, 28.41], [-1.87, 4.23, 27.45], [-5.55, -2.14, 43.23], [-4.63, -0.54, 41.04], [-3.71, 4.27, 40.01], [-0.0, 1.07, 38.74], [-4.63, -0.54, 37.49], [-3.71, 4.28, 36.46], [-5.56, -2.14, 34.21], [-3.71, 4.27, 31.97], [-4.64, -0.54, 30.96], [-0.01, 1.06, 29.69], [-3.71, 4.27, 28.49], [-4.58, -0.53, 27.45], [-5.55, 1.07, 43.23], [-4.63, 2.67, 41.04], [-3.71, 1.07, 40.01], [-0.0, 4.27, 38.74], [-4.63, 2.67, 37.49], [-3.71, 1.07, 36.46], [-5.56, 1.07, 34.21], [-3.71, 1.07, 31.97], [-4.63, 2.67, 30.96], [-0.0, 4.28, 29.69], [-3.71, 1.09, 28.41], [-4.66, 2.71, 27.44]], "relaxed_positions_A": [[-3.71, 2.14, 7.17], [-1.85, 1.07, 7.79], [-3.71, 0.0, 9.69], [-3.71, 2.14, 11.58], [-1.85, 1.07, 12.2], [-3.71, 2.14, 13.87], [-1.85, 1.07, 14.44], [-3.71, 0.0, 16.27], [-3.71, 2.14, 18.11], [-1.85, 1.07, 18.67], [-3.7, 2.14, 20.35], [-1.85, 1.07, 20.92], [-3.73, -0.0, 22.76], [-3.67, 2.14, 24.55], [-1.85, 1.06, 25.07], [-0.0, 2.14, 7.17], [-3.71, -2.14, 7.79], [-0.0, 0.0, 9.69], [-0.0, 2.14, 11.58], [-3.71, -2.14, 12.2], [0.0, 2.14, 13.87], [-3.71, -2.14, 14.44], [0.0, 0.0, 16.27], [0.0, 2.14, 18.11], [-3.71, -2.14, 18.67], [-0.0, 2.14, 20.35], [-3.71, -2.14, 20.91], [-5.54, 3.19, 22.76], [-0.02, 2.11, 24.55], [-3.71, -2.14, 25.31], [-1.85, -1.07, 7.17], [-0.0, 4.28, 7.79], [-1.85, 3.21, 9.69], [-1.86, -1.07, 11.58], [0.0, 4.28, 12.2], [-1.85, 5.35, 13.87], [0.0, 4.28, 14.44], [-1.85, 3.21, 16.27], [-1.85, 5.35, 18.11], [0.0, 4.28, 18.67], [-1.85, -1.07, 20.35], [0.0, 4.28, 20.91], [-1.84, 3.23, 22.76], [-1.87, -1.04, 24.55], [-5.56, 1.07, 25.49], [-2.77, -0.53, 43.06], [-1.85, 1.07, 40.87], [-0.93, 5.88, 39.84], [-2.78, -0.54, 38.57], [-1.85, 1.07, 37.31], [-0.93, 5.88, 36.29], [-2.78, -0.54, 34.04], [-0.93, 5.88, 31.8], [-1.85, 1.07, 30.77], [-2.78, -0.53, 29.5], [-0.95, 5.87, 28.2], [-1.85, 1.07, 27.16], [-2.77, 2.68, 43.06], [-1.85, 4.28, 40.87], [-0.93, 2.67, 39.84], [-2.78, 2.67, 38.57], [-1.85, 4.28, 37.31], [-0.93, 2.67, 36.29], [-2.78, 2.67, 34.04], [-0.93, 2.67, 31.8], [-1.85, 4.28, 30.77], [-2.78, 2.67, 29.5], [-0.9, 2.66, 28.2], [-1.87, 4.24, 27.24], [-5.55, -2.14, 43.06], [-4.63, -0.54, 40.87], [-3.7, 4.28, 39.84], [-0.0, 1.07, 38.57], [-4.63, -0.54, 37.31], [-3.71, 4.28, 36.29], [-5.56, -2.14, 34.04], [-3.71, 4.28, 31.8], [-4.63, -0.54, 30.77], [-0.0, 1.07, 29.5], [-3.7, 4.28, 28.27], [-4.6, -0.53, 27.24], [-5.55, 1.07, 43.06], [-4.63, 2.67, 40.87], [-3.7, 1.07, 39.84], [-0.0, 4.28, 38.57], [-4.63, 2.67, 37.31], [-3.71, 1.07, 36.29], [-5.56, 1.07, 34.04], [-3.71, 1.07, 31.8], [-4.63, 2.67, 30.77], [0.0, 4.28, 29.51], [-3.7, 1.09, 28.2], [-4.65, 2.7, 27.24]], "largest_force_eV_per_A": 0.019}, "notes_on_the_results": {"warnings": ["Alone, the slab of Tm₂O₂S carries a field, by which its bare levels were moved 0.16 eV.", "The Fermi level has reached r²SCAN's own conduction band, whose carriers hold it back, so the barriers are less sure. The edges are read just behind the relaxed atoms."]}, "run_times": ["structure search with the learned potential PET-MAD and D3 (93 atoms): 90 s on 16 vCPUs (Intel Xeon).", "r²SCAN+rVV10 potentials and edges of a bulk crystal in our DFT code (5 atoms): 8 s on 16 vCPUs (Intel Xeon).", "HSE06 band edges of a bulk crystal in our DFT code (5 atoms): 21 s on 16 vCPUs (AMD EPYC).", "r²SCAN+rVV10 relaxation of a slab in our DFT code, 5 runs (45 to 93 atoms): 47 to 858 s each on 16 vCPUs (AMD EPYC, Intel Xeon).", "r²SCAN+rVV10 single point of a slab in our DFT code, 5 runs (45 to 93 atoms): 19 to 174 s each on 16 vCPUs (AMD EPYC)."]}